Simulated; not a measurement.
{"material": "I4/m Ti₄O₅(101) on F-43m CdS(110)", "family": "metals on semiconductors and insulators", "design": {"substrate": "CdS F-43m", "film": "Ti4O5", "fit": 1}, "method": "One abrupt interface between two stoichiometric slabs in vacuum, at 0 K, with the film strained to the substrate. Indices are on the axes of each space group's standard setting. Each crystal was relaxed beforehand in r²SCAN+rVV10 in VASP. The learned potential PET-MAD ranked its faces and endings, and with D3 chose the arrangement, and but for magnetic metals and some other magnets set the film's thinning and inner displacements and each slab's far face, which DFT holds as they are. r²SCAN+rVV10 in our DFT code (PAW, 480 eV, dipole correction) relaxed up to 6 Å on each side of the interface, and the same atoms of each slab alone, for up to three pairs of endings. The values are those of the pair with the highest work of separation less the cost of its two cuts, which is the potential's less what the bare slabs gain in DFT. Band edges are those of the unstrained bulk crystals in HSE06, plus any spin–orbit shift from r²SCAN in VASP, lined up by the atoms' potentials in each slab's middle, and followed to the interface along any field there.", "check_against_measurements": {"summary": "The barriers were compared with published measurements on 249 pairs, whatever face was measured and with a pair's two barriers related by its measured gap, and were 0.45 eV off for electrons and 0.53 for holes (root mean square), with the largest misses on wide gaps. Their differences between two substrates under one metal beat predicting none, though for electrons only narrowly without the gaps of over 5 eV, but those between two metals on one substrate didn't: they were 0.44 eV off against 0.38, though 70% of those measured at 0.2 eV or more had the right sign. The works were compared with those of 62 pairs, mostly from liquid drops on ceramics or glass and then raised by 28% (the median by which the solid metals' calculated surface energies exceed their liquids' measured surface tensions), and were 0.76 J/m² too high on average, most of all on nitrides, SiC and diamond, and their differences were worse than predicting none (1.04 against 0.54 J/m²). The dipole is unchecked. Where two metals' barriers were calculated to differ by 0.65 eV or more, the measured difference was typically a third of that, so a ranking of metals is the calculation's, and may not hold in real contacts. The 25 electron barriers that were calculated at 0.6 eV or less, with 1.5 eV or more for holes, were 0.5 eV too low on average. About a fifth of the library was added after this comparison: most of its magnets, ordered alloys and semimetals, every crystal of over 24 atoms, and those with Pr, Nd or a noble gas. Eleven electron barriers with those metals, seven of them Cr's, were then 0.77 eV off, or 0.43 without Cr on BN, which was 2.2 eV too low. Three more were stopped unfinished.", "properties": {"electron barrier": {"bar": "missed, with an error in a change of substrate of 0.63 eV, against a bar of 0.40 and 1.31 for predicting no change", "least_change_taken_as_resolved": "0.65 eV"}, "hole barrier": {"bar": "missed, with an error in a change of substrate of 0.80 eV, against a bar of 0.40 and 1.71 for predicting no change", "least_change_taken_as_resolved": "0.8 eV"}}, "failed": {"a barrier's change between two metals on one substrate": "an error of 0.44 eV, against a bar of 0.40 and 0.38 for predicting no change", "work of separation": "an error in a change of 1.04 J/m², against a bar of 0.45 and 0.54 for predicting no change"}}, "known_limit": "Against measurements of liquid metals on crystals with a gap, this method's works of separation did worse than predicting no change. They are those of ideal, clean faces, and can be many times the measured ones, above all on diamond, SiC and nitrides. Our DFT code often warns that a k-mesh, which is shifted off Γ, lacks the crystal's symmetry. For 107 bulk crystals with that warning, the HSE06 gaps were within 0.1 eV of VASP's. Its effect on the slabs is untested.", "warnings": ["Nothing tests how far the two crystals would react in time, or whether this interface could be grown. Other faces, endings or oxygen contents can give very different values."], "caution": "Some of these results are doubtful; see the notes after them.", "substrate": {"formula": "CdS", "space_group": "F-43m", "lattice_lengths_A": [5.862, 5.862, 5.862], "face": "(110)", "cells_in_the_ending": 1, "outer_planes_before_relaxing": "CdS, CdS at 2.1 Å", "on_the_relaxed_bare_face": "each element's outermost atom lies at a depth of 0.0 Å for S and 0.7 Å for Cd", "hse06_gap_eV": 2.11, "r2scan_rvv10_gap_without_spin_orbit_coupling_eV": 1.5, "spin_orbit_coupling_included": true, "bare_ionisation_energy_eV": 6.69, "bare_electron_affinity_eV": 4.58}, "film": {"formula": "Ti4O5", "space_group": "I4/m", "lattice_lengths_A": [6.59, 6.59, 4.143], "face": "(101)", "cells_in_the_ending": 1, "outer_planes_before_relaxing": "Ti, TiO at 0.5 Å, O at 1.0 Å, TiO at 1.5 Å", "on_the_relaxed_bare_face": "each element's outermost atom lies at a depth of 0.0 Å for O and 0.0 Å for Ti", "note": "The lattice lengths are the unstrained crystal's, and the bare levels the strained film's.", "bare_work_function_eV": 3.41}, "fit": "4 cells of Ti₄O₅(101) on 4 of CdS(110), with [11-1] along [1-1-1], in 97.2 Å² and 232 atoms; the film is strained by −0.4% and −4.9% in the plane and +3.0% along its normal", "values": {"electron_barrier_eV": -0.1, "hole_barrier_eV": 2.21, "work_of_separation_J_per_m2": 2.19, "shortest_distance_across_A": 2.38, "interface_dipole_eV": -1.07}, "standard_errors": {"electron_barrier_eV": 0.2, "hole_barrier_eV": 0.2, "interface_dipole_eV": 0.2}, "definitions": {"electron_barrier_eV": "The substrate's conduction edge less the Fermi level.", "hole_barrier_eV": "The Fermi level less the substrate's valence edge.", "work_of_separation_J_per_m2": "The energy to part the interface into two relaxed slabs, with the film still strained.", "shortest_distance_across_A": "The shortest distance between an atom of the substrate and one of the film.", "interface_dipole_eV": "How far joining raises the film's levels against the substrate's, from where a common vacuum level puts them.", "standard_errors": "Rough allowances for tied endings, a field in a slab, charge in r²SCAN's bands or a semimetal's gap on the k-mesh. They aren't statistical, and leave out the method's own error."}, "search": ["the learned potential PET-MAD, with D3's dispersion, relaxed 48 placings of 3 pairs of endings, and has a work of separation of 2.33 J/m² for this one", "CdS ends, before relaxing and in one cell of its face, in CdS, CdS at 2.1 Å", "Ti₄O₅ ends, before relaxing and in one cell of its face, in Ti, TiO at 0.5 Å, O at 1.0 Å, TiO at 1.5 Å"], "other_endings": ["in the same DFT with Ti₄O₅ ending in O, Ti at 0.4 Å, TiO at 0.9 Å, O at 1.4 Å, which ranks 0.69 J/m² behind: electron barrier −0.03 eV, hole barrier 2.14 eV, dipole −1.43 eV and work of separation 1.31 J/m², with a bare work function of 3.12 eV for Ti₄O₅ and O–Cd nearest across (its joined cell's furthest atom, of Cd, moved 1.22 Å; less sure, for charge in r²SCAN's own bands, a negative barrier and a rearranged joined cell)"], "bonding": "shortest distance across 2.38 Å (Ti–S, the film's atom first); contacts within 1.17 times their covalent radii and 0.7 Å of both atoms' shortest: Ti–S 8.2 per nm² at 2.38–2.57 Å, Ti–Cd 11.3 per nm² at 2.77–3.36 Å", "structure": {"cell_A": [[8.29, 5.862, 0.0], [-8.29, 5.862, 0.0], [0.0, 0.0, 50.4]], "symbols": "Cd S Cd S Cd S Cd S Cd S Cd S Cd S Cd S Cd S Cd S Cd S Cd S Cd S Cd S Cd S Cd S Cd S Cd S Cd S Cd S Cd S Cd S Cd S Cd S Cd S Cd S Cd S Cd S Cd S Cd S Cd S Cd S Cd S Cd S Cd S Cd S Cd S Cd S Cd S Cd S Cd S Cd S Cd S Cd S O O Ti O Ti O Ti O Ti O O Ti O Ti O Ti O Ti O O Ti O Ti O Ti O Ti O O Ti O Ti O Ti O Ti O O Ti O Ti O Ti O Ti O O Ti O Ti O Ti O Ti O O Ti O Ti O Ti O Ti O O Ti O Ti O Ti O Ti O O Ti O Ti O Ti O Ti O O Ti O Ti O Ti O Ti O O Ti O Ti O Ti O Ti O O Ti O Ti O Ti O Ti O O Ti O Ti O Ti O Ti O O Ti O Ti O Ti O Ti O O Ti O Ti O Ti O Ti O O Ti O Ti O Ti O Ti", "substrate_atoms": 88, "positions_from_the_learned_potential_A": [[-4.14, 6.3, 7.73], [-2.06, 7.45, 7.08], [-2.07, 8.83, 9.18], [4.15, 4.42, 9.35], [-4.14, 5.91, 11.42], [-2.07, 7.37, 11.32], [-2.07, 8.79, 13.43], [4.15, 4.4, 13.43], [-4.15, 5.86, 15.5], [-2.07, 7.33, 15.5], [-2.07, 8.79, 17.57], [4.15, 4.4, 17.57], [-4.15, 5.86, 19.64], [-2.07, 7.33, 19.64], [-2.07, 8.79, 21.72], [4.15, 4.4, 21.72], [-4.32, 5.94, 23.71], [-2.12, 7.19, 23.69], [-2.21, 8.73, 25.59], [4.25, 4.52, 25.92], [-4.01, 3.76, 28.12], [-2.54, 7.9, 28.04], [0.01, 0.44, 7.73], [2.08, 1.59, 7.08], [2.08, 2.96, 9.18], [0.01, 4.42, 9.35], [0.0, 0.05, 11.42], [2.08, 1.51, 11.32], [2.07, 2.93, 13.43], [-0.0, 4.4, 13.43], [0.0, 0.0, 15.5], [2.07, 1.47, 15.5], [2.07, 2.93, 17.57], [-0.0, 4.4, 17.57], [0.0, 0.0, 19.64], [2.07, 1.47, 19.64], [2.07, 2.93, 21.72], [-0.0, 4.4, 21.72], [-8.2, 5.86, 23.77], [2.02, 1.65, 24.01], [2.06, 3.23, 26.09], [-0.01, 4.75, 26.03], [-7.79, 5.57, 27.61], [2.26, 1.93, 28.44], [0.01, 6.3, 7.73], [2.08, 7.45, 7.08], [2.08, 8.83, 9.18], [0.01, 10.28, 9.35], [0.0, 5.91, 11.42], [2.08, 7.37, 11.32], [2.07, 8.79, 13.43], [-0.0, 10.26, 13.43], [0.0, 5.86, 15.5], [2.07, 7.33, 15.5], [2.07, 8.79, 17.57], [-0.0, 10.26, 17.57], [0.0, 5.86, 19.64], [2.07, 7.33, 19.64], [2.07, 8.79, 21.72], [-0.0, 10.26, 21.72], [0.05, 5.85, 23.74], [2.14, 7.24, 23.71], [2.13, 8.44, 25.89], [0.06, 9.95, 25.63], [-0.29, 6.45, 28.08], [2.78, 6.86, 27.94], [4.15, 6.3, 7.73], [-2.06, 1.59, 7.08], [-2.07, 2.96, 9.18], [-4.14, 4.42, 9.35], [4.15, 5.91, 11.42], [-2.07, 1.51, 11.32], [-2.07, 2.93, 13.43], [-4.15, 4.4, 13.43], [4.15, 5.86, 15.5], [-2.07, 1.47, 15.5], [-2.07, 2.93, 17.57], [-4.15, 4.4, 17.57], [4.15, 5.86, 19.64], [-2.07, 1.47, 19.64], [-2.07, 2.93, 21.72], [-4.15, 4.4, 21.72], [4.25, 5.85, 23.77], [-1.98, 1.46, 23.73], [-2.01, 3.27, 25.46], [-4.3, 4.35, 25.75], [5.63, 5.21, 27.99], [-1.68, 1.7, 27.41], [-3.19, 4.19, 43.32], [-0.54, 4.57, 42.6], [-2.29, 5.46, 42.28], [-1.87, 2.11, 41.95], [-3.61, 3.05, 42.03], [-1.13, 6.87, 41.41], [-0.7, 3.49, 40.92], [-2.53, 4.35, 40.69], [-4.27, 5.33, 40.3], [0.25, 4.96, 39.89], [-1.09, 2.36, 39.31], [-2.83, 3.45, 38.81], [-4.6, 4.47, 38.45], [-0.26, 3.81, 38.11], [-1.89, 4.91, 37.78], [-3.5, 6.03, 37.47], [-3.3, 2.36, 37.07], [-0.88, 6.32, 36.8], [-0.48, 2.95, 36.19], [-3.88, 4.81, 35.76], [0.66, 4.37, 35.15], [-1.11, 5.42, 34.89], [-3.02, 6.17, 34.51], [-2.56, 2.89, 34.17], [-4.19, 3.99, 33.86], [0.19, 3.32, 33.51], [-1.58, 4.3, 33.14], [-3.29, 5.38, 32.64], [-0.53, 5.83, 32.13], [-2.26, 6.89, 31.64], [-1.96, 3.36, 31.3], [-3.7, 4.27, 30.9], [4.95, 6.75, 30.54], [-0.75, 4.88, 30.37], [-2.53, 5.7, 30.05], [-2.2, 2.17, 29.62], [0.95, 7.12, 43.32], [3.61, 7.5, 42.6], [1.85, 8.39, 42.28], [2.27, 5.04, 41.95], [0.54, 5.98, 42.03], [-5.28, 3.94, 41.41], [3.44, 6.42, 40.92], [1.61, 7.28, 40.69], [-0.13, 8.26, 40.3], [4.4, 7.89, 39.89], [3.06, 5.29, 39.31], [1.32, 6.38, 38.81], [-0.45, 7.41, 38.45], [3.89, 6.74, 38.11], [2.25, 7.84, 37.78], [0.65, 8.96, 37.47], [0.85, 5.29, 37.07], [3.27, 9.25, 36.8], [3.66, 5.88, 36.19], [0.26, 7.74, 35.76], [4.8, 7.3, 35.15], [3.03, 8.35, 34.89], [1.12, 9.12, 34.51], [1.6, 5.83, 34.17], [-0.03, 6.93, 33.86], [4.31, 6.25, 33.47], [2.56, 7.27, 33.16], [0.89, 8.36, 32.65], [3.59, 8.75, 32.06], [1.92, 9.85, 31.57], [2.19, 6.33, 31.32], [0.45, 7.24, 30.94], [0.87, 3.82, 30.54], [3.23, 7.76, 30.16], [1.5, 8.72, 29.99], [1.9, 5.32, 29.57], [3.02, 2.73, 43.32], [-2.61, 8.97, 42.6], [3.93, 3.99, 42.28], [-3.95, 6.51, 41.95], [-5.68, 7.44, 42.03], [5.08, 5.41, 41.41], [-2.77, 7.89, 40.92], [3.69, 2.89, 40.69], [1.94, 3.86, 40.3], [-1.82, 9.35, 39.89], [-3.16, 6.76, 39.31], [-4.9, 7.85, 38.81], [1.62, 3.01, 38.45], [-2.33, 8.21, 38.11], [4.33, 3.45, 37.78], [2.72, 4.56, 37.47], [-5.37, 6.76, 37.07], [5.34, 4.85, 36.8], [-2.56, 7.34, 36.19], [2.33, 3.34, 35.76], [-1.42, 8.76, 35.15], [5.1, 3.96, 34.88], [3.21, 4.71, 34.49], [-4.62, 7.29, 34.17], [2.06, 2.53, 33.84], [-1.92, 7.71, 33.5], [-3.68, 8.74, 33.16], [2.92, 3.91, 32.59], [5.62, 4.37, 32.05], [3.93, 5.43, 31.6], [-4.01, 7.78, 31.3], [2.53, 2.77, 30.75], [-5.33, 5.33, 30.49], [-2.89, 9.2, 30.16], [3.63, 4.31, 29.96], [-4.16, 6.78, 29.52], [7.17, 5.66, 43.32], [-6.75, 6.04, 42.6], [-0.22, 1.06, 42.28], [0.2, 9.44, 41.95], [-1.54, 10.37, 42.03], [0.94, 2.48, 41.41], [-6.92, 4.96, 40.92], [7.83, 5.82, 40.69], [6.09, 6.79, 40.3], [-5.96, 6.42, 39.89], [0.99, 9.69, 39.31], [-0.76, 10.78, 38.81], [5.77, 5.94, 38.45], [-6.47, 5.28, 38.11], [0.18, 0.52, 37.78], [-1.42, 1.63, 37.47], [-1.22, 9.69, 37.07], [1.19, 1.92, 36.8], [1.59, 10.28, 36.19], [6.48, 6.27, 35.76], [-5.56, 5.83, 35.15], [0.97, 1.03, 34.88], [-0.94, 1.78, 34.51], [-0.49, 10.23, 34.16], [6.18, 5.47, 33.85], [-6.05, 4.79, 33.47], [-7.81, 5.81, 33.16], [-1.21, 0.99, 32.63], [1.52, 1.45, 32.05], [-0.19, 2.54, 31.68], [0.16, 10.74, 31.3], [6.66, 5.72, 30.86], [-1.21, 8.27, 30.74], [-6.99, 6.32, 30.15], [-0.49, 1.37, 30.11], [-0.26, 9.61, 29.63]], "relaxed_positions_A": [[-4.14, 6.3, 7.73], [-2.06, 7.45, 7.08], [-2.07, 8.83, 9.18], [4.15, 4.42, 9.35], [-4.14, 5.91, 11.42], [-2.07, 7.37, 11.32], [-2.07, 8.79, 13.43], [4.15, 4.4, 13.43], [-4.15, 5.86, 15.5], [-2.07, 7.33, 15.5], [-2.07, 8.79, 17.57], [4.15, 4.4, 17.57], [-4.15, 5.86, 19.64], [-2.07, 7.33, 19.64], [-2.07, 8.79, 21.72], [4.15, 4.4, 21.72], [-4.29, 5.93, 23.75], [-2.11, 7.23, 23.72], [-2.21, 8.69, 25.73], [4.25, 4.52, 25.99], [-3.92, 3.8, 28.17], [-2.49, 7.79, 28.11], [0.01, 0.44, 7.73], [2.08, 1.59, 7.08], [2.08, 2.96, 9.18], [0.01, 4.42, 9.35], [0.0, 0.05, 11.42], [2.08, 1.51, 11.32], [2.07, 2.93, 13.43], [0.0, 4.4, 13.43], [0.0, 0.0, 15.5], [2.07, 1.47, 15.5], [2.07, 2.93, 17.57], [0.0, 4.4, 17.57], [0.0, 0.0, 19.64], [2.07, 1.47, 19.64], [2.07, 2.93, 21.72], [0.0, 4.4, 21.72], [-8.18, 5.84, 23.81], [2.04, 1.64, 23.99], [2.09, 3.16, 26.15], [0.02, 4.67, 25.91], [-7.83, 5.61, 27.69], [2.25, 1.97, 28.56], [0.01, 6.3, 7.73], [2.08, 7.45, 7.08], [2.08, 8.83, 9.18], [0.01, 10.28, 9.35], [0.0, 5.91, 11.42], [2.08, 7.37, 11.32], [2.07, 8.79, 13.43], [0.0, 10.26, 13.43], [0.0, 5.86, 15.5], [2.07, 7.33, 15.5], [2.07, 8.79, 17.57], [0.0, 10.26, 17.57], [0.0, 5.86, 19.64], [2.07, 7.33, 19.64], [2.07, 8.79, 21.72], [0.0, 10.26, 21.72], [0.05, 5.89, 23.73], [2.15, 7.25, 23.71], [2.14, 8.45, 25.92], [0.06, 9.96, 25.67], [-0.38, 6.12, 28.09], [2.69, 6.9, 28.01], [4.15, 6.3, 7.73], [-2.06, 1.59, 7.08], [-2.07, 2.96, 9.18], [-4.14, 4.42, 9.35], [4.15, 5.91, 11.42], [-2.07, 1.51, 11.32], [-2.07, 2.93, 13.43], [-4.15, 4.4, 13.43], [4.15, 5.86, 15.5], [-2.07, 1.47, 15.5], [-2.07, 2.93, 17.57], [-4.15, 4.4, 17.57], [4.15, 5.86, 19.64], [-2.07, 1.47, 19.64], [-2.07, 2.93, 21.72], [-4.15, 4.4, 21.72], [4.23, 5.81, 23.83], [-1.99, 1.41, 23.71], [-1.99, 3.18, 25.48], [-4.26, 4.33, 25.75], [5.7, 5.23, 28.12], [-1.67, 1.73, 27.52], [-3.36, 4.37, 43.46], [-0.7, 4.75, 42.74], [-2.45, 5.63, 42.42], [-2.04, 2.29, 42.09], [-3.77, 3.22, 42.17], [-1.3, 7.05, 41.55], [-0.86, 3.67, 41.06], [-2.69, 4.53, 40.83], [-4.44, 5.5, 40.44], [0.09, 5.13, 40.03], [-1.25, 2.53, 39.45], [-2.99, 3.62, 38.95], [-4.76, 4.65, 38.6], [-0.42, 3.98, 38.25], [-2.05, 5.09, 37.92], [-3.66, 6.2, 37.61], [-3.46, 2.54, 37.21], [-1.04, 6.49, 36.94], [-0.65, 3.12, 36.33], [-4.05, 4.98, 35.9], [0.49, 4.54, 35.29], [-1.28, 5.57, 35.02], [-3.16, 6.35, 34.66], [-2.67, 3.04, 34.32], [-4.29, 4.11, 34.02], [0.11, 3.41, 33.62], [-1.6, 4.39, 33.29], [-3.3, 5.46, 32.81], [-0.59, 5.88, 32.28], [-2.3, 6.98, 31.78], [-1.99, 3.39, 31.58], [-3.69, 4.27, 30.98], [4.97, 6.83, 30.65], [-0.81, 4.82, 30.49], [-2.53, 5.77, 30.29], [-2.15, 2.32, 29.78], [0.79, 7.3, 43.46], [3.44, 7.68, 42.74], [1.69, 8.56, 42.42], [2.11, 5.22, 42.09], [0.37, 6.15, 42.17], [-5.44, 4.11, 41.55], [3.28, 6.6, 41.06], [1.45, 7.46, 40.83], [-0.29, 8.43, 40.44], [4.24, 8.06, 40.03], [2.9, 5.47, 39.45], [1.15, 6.55, 38.95], [-0.62, 7.58, 38.6], [3.73, 6.91, 38.25], [2.09, 8.02, 37.92], [0.49, 9.13, 37.61], [0.69, 5.47, 37.21], [3.1, 9.42, 36.94], [3.5, 6.05, 36.33], [0.1, 7.91, 35.9], [4.64, 7.47, 35.29], [2.86, 8.5, 35.02], [0.99, 9.29, 34.66], [1.48, 5.97, 34.31], [-0.14, 7.05, 34.02], [4.26, 6.35, 33.59], [2.55, 7.37, 33.32], [0.87, 8.44, 32.82], [3.55, 8.82, 32.18], [1.91, 9.94, 31.67], [2.19, 6.44, 31.5], [0.42, 7.29, 31.13], [0.9, 3.93, 30.68], [3.25, 7.78, 30.22], [1.49, 8.75, 30.19], [1.93, 5.39, 29.72], [2.86, 2.9, 43.46], [-2.77, 9.14, 42.74], [3.76, 4.17, 42.42], [-4.11, 6.68, 42.09], [-5.84, 7.62, 42.17], [4.92, 5.58, 41.55], [-2.94, 8.06, 41.06], [3.52, 3.06, 40.83], [1.78, 4.04, 40.44], [-1.98, 9.53, 40.03], [-3.32, 6.93, 39.45], [-5.06, 8.02, 38.95], [1.46, 3.18, 38.6], [-2.49, 8.38, 38.25], [4.16, 3.62, 37.92], [2.56, 4.73, 37.61], [-5.53, 6.93, 37.21], [5.18, 5.02, 36.94], [-2.72, 7.52, 36.33], [2.17, 3.52, 35.9], [-1.58, 8.94, 35.29], [4.94, 4.11, 35.02], [3.06, 4.88, 34.63], [-4.74, 7.43, 34.3], [1.95, 2.66, 34.0], [-1.97, 7.82, 33.64], [-3.69, 8.83, 33.31], [2.91, 4.0, 32.74], [5.6, 4.4, 32.21], [3.92, 5.5, 31.7], [-4.04, 7.87, 31.48], [2.5, 2.79, 30.89], [-5.32, 5.4, 30.63], [-2.92, 9.19, 30.23], [3.63, 4.34, 30.14], [-4.14, 6.79, 29.68], [7.01, 5.83, 43.46], [-6.92, 6.21, 42.74], [-0.38, 1.23, 42.42], [0.04, 9.61, 42.09], [-1.7, 10.55, 42.17], [0.78, 2.65, 41.55], [-7.08, 5.13, 41.06], [7.67, 5.99, 40.83], [5.93, 6.97, 40.44], [-6.13, 6.59, 40.03], [0.82, 9.86, 39.45], [-0.92, 10.95, 38.95], [5.6, 6.11, 38.6], [-6.64, 5.45, 38.25], [0.02, 0.69, 37.92], [-1.59, 1.8, 37.61], [-1.39, 9.86, 37.21], [1.03, 2.09, 36.94], [1.43, 10.45, 36.33], [6.32, 6.45, 35.9], [-5.72, 6.01, 35.29], [0.8, 1.19, 35.02], [-1.09, 1.95, 34.66], [-0.6, 10.38, 34.31], [6.07, 5.58, 34.02], [-6.1, 4.88, 33.59], [-7.8, 5.9, 33.32], [-1.2, 1.07, 32.82], [1.51, 1.49, 32.2], [-0.17, 2.6, 31.72], [0.14, 10.81, 31.52], [6.62, 5.75, 31.07], [-1.22, 8.32, 30.82], [-7.01, 6.35, 30.28], [-0.52, 1.36, 30.26], [-0.26, 9.73, 29.82]], "largest_force_eV_per_A": 0.044}, "notes_on_the_results": {"warnings": ["The Fermi level has reached r²SCAN's own conduction band, whose carriers hold it back, so the barriers are less sure. The edges are read just behind the relaxed atoms.", "A negative barrier's size isn't reliable, since the edges were corrected after the charge had settled, and the k-mesh misses the band's extremum. It means that there is little or no barrier, and that the other is about the gap.", "The joined cell has rearranged, moving an atom of Cd in CdS by 2.1 Å, and another search could end elsewhere."]}, "run_times": ["structure search with the learned potential PET-MAD and D3 (232 atoms): 839 s on 16 vCPUs (AMD EPYC).", "r²SCAN+rVV10 potentials and edges of a bulk crystal in our DFT code (2 atoms): 13 s on 16 vCPUs (Intel Xeon).", "HSE06 band edges of a bulk crystal in our DFT code (2 atoms): 7 s on 16 vCPUs (Intel Xeon).", "r²SCAN+rVV10 relaxation of a slab in our DFT code, 6 runs (88 to 232 atoms): 66 to 3,501 s each on 16 vCPUs (AMD EPYC, Intel Xeon).", "r²SCAN+rVV10 single point of a slab in our DFT code, 2 runs (232 atoms): 708 to 805 s each on 60 vCPUs (Intel Xeon).", "r²SCAN+rVV10 single point of a slab in our DFT code, 3 runs (88 to 144 atoms): 141 to 216 s each on 16 vCPUs (AMD EPYC)."]}